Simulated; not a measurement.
{"material": "P-3m1 SrMg₂As₂(10-11) on I4₁/a BaMoO₄(101)", "family": "junctions of semiconductors and insulators", "design": {"substrate": "BaMoO4", "film": "SrMg2As2", "fit": 1}, "method": "One abrupt interface between two stoichiometric slabs in vacuum, at 0 K, with the film strained to the substrate. Indices are on the axes of each space group's standard setting. Each crystal was relaxed beforehand in r²SCAN+rVV10 in VASP. The learned potential PET-MAD ranked its faces and endings, and with D3 chose the arrangement, and but for magnetic metals and some other magnets set the film's thinning and inner displacements and each slab's far face, which DFT holds as they are. r²SCAN+rVV10 in our DFT code (PAW, 480 eV, dipole correction) relaxed up to 6 Å on each side of the interface, and the same atoms of each slab alone, for up to three pairs of endings. The values are those of the pair with the highest work of separation less the cost of its two cuts, which is the potential's less what the bare slabs gain in DFT. Band edges are those of the unstrained bulk crystals in HSE06, plus any spin–orbit shift from r²SCAN in VASP, lined up by the atoms' potentials in each slab's middle, and followed to the interface along any field there.", "check_against_measurements": {"summary": "The valence offsets were compared with published measurements on 103 pairs, whatever face was measured, and the conduction offsets on 40, many of them derived from measured gaps. They were 0.91 and 0.93 eV off (root mean square). Half of the valence offsets were within 0.38 eV, but 19 missed by over 1 eV, and the worst by 3.9 eV. Sorted afterwards, those with a face that is said to be made neutral by a partly filled plane, or with a warning of a field, did no better than predicting no change, and those with a gap of over 6 eV were about 1.2 eV off. The work and the dipole are unchecked. About a fifth of the library was added after this comparison: most of its magnets, ordered alloys and semimetals, every crystal of over 24 atoms, and those with Pr, Nd or a noble gas.", "properties": {"valence offset": {"bar": "missed, with a mean error in a change of 0.92 eV, against a bar of 0.35 and 1.76 for predicting no change", "least_change_taken_as_resolved": "0.95 eV"}, "conduction offset": {"bar": "missed, with a mean error in a change of 0.70 eV, against a bar of 0.35 and 1.42 for predicting no change", "least_change_taken_as_resolved": "0.95 eV"}}}, "known_limit": "Our DFT code often warns that a k-mesh, which is shifted off Γ, lacks the crystal's symmetry. For 107 bulk crystals with that warning, the HSE06 gaps were within 0.1 eV of VASP's. Its effect on the slabs is untested.", "warnings": ["Nothing tests how far the two crystals would react in time, or whether this interface could be grown. Other faces, endings or oxygen contents can give very different values."], "caution": "Some of these results are doubtful; see the notes after them.", "substrate": {"formula": "BaMoO4", "space_group": "I4_1/a", "lattice_lengths_A": [5.588, 5.588, 12.626], "face": "(101)", "cells_in_the_ending": 1, "outer_planes_before_relaxing": "BaO, O at 0.5 Å, O at 1.0 Å, MoO at 1.4 Å", "on_the_relaxed_bare_face": "each element's outermost atom lies at a depth of 0.0 Å for O, 0.1 Å for Ba and 1.1 Å for Mo", "hse06_gap_eV": 5.52, "r2scan_rvv10_gap_without_spin_orbit_coupling_eV": 4.45, "spin_orbit_coupling_included": true, "bare_ionisation_energy_eV": 6.66, "bare_electron_affinity_eV": 1.13}, "film": {"formula": "SrMg2As2", "space_group": "P-3m1", "lattice_lengths_A": [4.402, 4.402, 7.389], "face": "(10-11)", "cells_in_the_ending": 1, "outer_planes_before_relaxing": "Mg, SrAs at 0.9 Å, As at 1.2 Å, Mg at 2.0 Å", "on_the_relaxed_bare_face": "each element's outermost atom lies at a depth of 0.0 Å for Mg, 0.3 Å for As and 0.6 Å for Sr", "note": "The lattice lengths are the unstrained crystal's, and the bare levels the strained film's.", "hse06_gap_eV": 1.86, "r2scan_rvv10_gap_without_spin_orbit_coupling_eV": 1.7, "spin_orbit_coupling_included": true, "bare_ionisation_energy_eV": 4.22, "bare_electron_affinity_eV": 2.36}, "fit": "3 cells of SrMg₂As₂(10-11) on 3 of BaMoO₄(101), with [1-10-1] along [1-3-1], in 115.7 Å² and 234 atoms; the film is strained by +4.5% and +0.8% in the plane and −1.0% along its normal", "values": {"valence_offset_eV": 3.83, "conduction_offset_eV": 0.17, "work_of_separation_J_per_m2": 0.62, "shortest_distance_across_A": 1.99, "interface_dipole_eV": 1.4, "alignment": "staggered (type II), with the lower conduction edge in BaMoO₄ and the higher valence edge in SrMg₂As₂"}, "standard_errors": {}, "definitions": {"valence_offset_eV": "The film's valence edge less the substrate's.", "conduction_offset_eV": "The film's conduction edge less the substrate's.", "work_of_separation_J_per_m2": "The energy to part the interface into two relaxed slabs, with the film still strained.", "shortest_distance_across_A": "The shortest distance between an atom of the substrate and one of the film.", "interface_dipole_eV": "How far joining raises the film's levels against the substrate's, from where a common vacuum level puts them."}, "search": ["the learned potential PET-MAD, with D3's dispersion, relaxed 32 placings, and has a work of separation of 0.72 J/m² for this one", "BaMoO₄ ends, before relaxing and in one cell of its face, in BaO, O at 0.5 Å, O at 1.0 Å, MoO at 1.4 Å", "SrMg₂As₂ ends, before relaxing and in one cell of its face, in Mg, SrAs at 0.9 Å, As at 1.2 Å, Mg at 2.0 Å"], "other_endings": [], "bonding": "shortest distance across 1.99 Å (Mg–O, the film's atom first); contacts within 1.17 times their covalent radii and 0.7 Å of both atoms' shortest: Mg–O 2.6 per nm² at 1.99–2.16 Å, Sr–O 2.6 per nm² at 2.54–2.80 Å, As–Ba 5.2 per nm² at 3.34–3.68 Å, Mg–Ba 1.7 per nm² at 3.47–3.81 Å", "structure": {"cell_A": [[8.382, 6.904, 0.0], [-8.382, 6.904, 0.0], [0.0, 0.0, 53.76]], "symbols": "Ba O O O Mo O O Mo O O O Ba Ba O O O Mo O O Mo O O O Ba Ba O O O Mo O O Mo O O O Ba Ba O O O Mo O O Mo O O O Ba Ba O O O Mo O O Mo O O O Ba Ba O O O Mo O O Mo O O O Ba Ba O O O Mo O O Mo O O O Ba Ba O O O Mo O O Mo O O O Ba Ba O O O Mo O O Mo O O O Ba Ba O O O Mo O O Mo O O O Ba Ba O O O Mo O O Mo O O O Ba Ba O O O Mo O O Mo O O O Ba Mg As Sr As Mg Mg As Sr As Mg Mg As Sr As Mg Mg As Sr As Mg Mg As Sr As Mg Mg As Sr As Mg Mg As Sr As Mg Mg As Sr As Mg Mg As Sr As Mg Mg As Sr As Mg Mg As Sr As Mg Mg As Sr As Mg Mg As Sr As Mg Mg As Sr As Mg Mg As Sr As Mg Mg As Sr As Mg Mg As Sr As Mg Mg As Sr As Mg", "substrate_atoms": 144, "positions_from_the_learned_potential_A": [[0.08, 8.84, 7.46], [-3.85, 6.78, 7.34], [0.6, 11.35, 7.64], [3.41, 10.13, 8.21], [0.05, 12.84, 8.41], [-1.33, 7.01, 8.68], [1.45, 8.73, 9.66], [2.79, 9.88, 9.83], [-3.49, 5.57, 9.99], [2.14, 11.34, 10.61], [-1.47, 9.27, 10.84], [0.01, 6.99, 11.1], [0.0, 11.04, 12.38], [1.5, 8.78, 12.62], [-7.69, 6.72, 12.87], [-4.9, 5.65, 13.34], [2.79, 8.15, 13.65], [-1.5, 9.34, 13.88], [1.5, 10.98, 14.7], [-5.59, 5.27, 14.93], [2.1, 7.77, 15.24], [-6.28, 6.7, 15.72], [-4.29, 4.64, 15.97], [0.0, 9.28, 16.21], [0.0, 13.3, 17.49], [1.5, 11.04, 17.73], [3.49, 8.98, 17.98], [0.69, 7.91, 18.45], [2.79, 10.41, 18.76], [-4.29, 4.7, 18.99], [-6.89, 6.34, 19.81], [0.0, 7.53, 20.04], [2.1, 10.03, 20.35], [-0.69, 8.96, 20.83], [-4.29, 6.9, 21.08], [0.0, 11.55, 21.32], [2.8, 8.66, 22.53], [-7.02, 6.42, 22.99], [-4.91, 4.4, 22.95], [0.68, 9.98, 23.5], [-5.57, 5.79, 23.82], [1.27, 6.94, 24.19], [-1.44, 8.59, 24.93], [-0.1, 9.75, 25.06], [-6.04, 5.38, 25.44], [-0.76, 11.27, 25.58], [1.04, 9.18, 26.33], [-2.89, 6.77, 26.18], [-5.51, 8.84, 7.46], [7.33, 6.78, 7.34], [3.39, 4.45, 7.64], [-2.18, 10.13, 8.21], [2.85, 5.93, 8.41], [-6.92, 7.01, 8.68], [-4.14, 8.73, 9.66], [-2.79, 9.88, 9.83], [-0.69, 12.48, 9.99], [4.93, 4.43, 10.61], [1.33, 2.36, 10.84], [-5.58, 6.99, 11.1], [2.79, 4.14, 12.38], [-4.09, 8.78, 12.62], [3.49, 6.72, 12.87], [6.28, 5.65, 13.34], [-2.79, 8.15, 13.65], [1.3, 2.44, 13.88], [4.29, 4.08, 14.7], [5.59, 5.27, 14.93], [-3.49, 7.77, 15.24], [4.9, 6.7, 15.72], [-1.5, 11.54, 15.97], [2.79, 2.38, 16.21], [2.79, 6.4, 17.49], [4.29, 4.14, 17.73], [-2.1, 8.98, 17.98], [-4.9, 7.91, 18.45], [-2.79, 10.41, 18.76], [-1.5, 11.6, 18.99], [4.29, 6.34, 19.81], [-5.59, 7.53, 20.04], [-3.49, 10.03, 20.35], [2.1, 2.06, 20.83], [6.89, 6.9, 21.08], [2.79, 4.64, 21.32], [-2.79, 8.65, 22.52], [4.23, 6.4, 22.93], [-2.17, 11.2, 23.02], [3.55, 3.32, 23.82], [5.55, 5.7, 23.89], [-4.27, 7.0, 24.01], [1.68, 1.76, 25.22], [2.92, 2.99, 25.43], [4.87, 5.41, 25.48], [2.08, 4.41, 26.17], [-4.17, 9.27, 26.49], [0.07, 13.66, 26.13], [5.67, 8.84, 7.46], [1.74, 6.78, 7.34], [-2.2, 4.45, 7.64], [0.62, 3.23, 8.21], [-2.74, 5.93, 8.41], [4.26, 7.01, 8.68], [-1.35, 1.82, 9.66], [0.0, 2.98, 9.83], [2.1, 5.57, 9.99], [-0.66, 4.43, 10.61], [4.12, 9.27, 10.84], [5.59, 6.99, 11.1], [-2.79, 4.14, 12.38], [-1.3, 1.88, 12.62], [-2.1, 6.72, 12.87], [0.69, 5.65, 13.34], [0.0, 1.25, 13.65], [4.09, 9.34, 13.88], [-1.3, 4.08, 14.7], [0.0, 5.27, 14.93], [-0.69, 0.87, 15.24], [-0.69, 6.7, 15.72], [1.3, 4.64, 15.97], [-2.79, 2.38, 16.21], [-2.79, 6.4, 17.49], [-1.3, 4.14, 17.73], [0.69, 2.08, 17.98], [6.28, 7.91, 18.45], [0.0, 3.51, 18.76], [1.3, 4.7, 18.99], [-1.3, 6.34, 19.81], [5.59, 7.53, 20.04], [-0.69, 3.13, 20.35], [4.9, 8.96, 20.83], [1.3, 6.9, 21.08], [-2.79, 4.64, 21.32], [-0.04, 1.76, 22.58], [-1.41, 6.2, 23.22], [0.71, 4.3, 23.22], [-1.83, 2.95, 24.34], [0.03, 5.67, 24.1], [6.86, 6.9, 24.06], [3.89, 9.11, 25.01], [-2.93, 2.65, 25.68], [-0.46, 5.33, 25.79], [-3.03, 4.13, 26.68], [5.9, 8.13, 26.67], [2.9, 7.04, 26.35], [1.68, 2.54, 46.42], [-5.43, 7.14, 46.1], [-3.06, 9.44, 45.82], [-0.79, 2.54, 45.6], [-7.95, 7.14, 44.8], [-5.0, 7.14, 43.46], [-3.69, 9.44, 42.75], [-1.35, 2.53, 42.47], [-7.41, 7.14, 42.2], [2.26, 2.54, 41.51], [-3.22, 9.43, 40.1], [-1.93, 2.52, 39.37], [-7.98, 7.13, 39.12], [2.73, 2.54, 38.88], [-4.36, 7.14, 38.15], [-1.46, 2.53, 36.74], [-0.17, 0.22, 36.01], [2.16, 2.53, 35.77], [-3.89, 7.15, 35.53], [5.78, 7.14, 34.8], [-8.08, 7.13, 33.39], [1.62, 2.54, 32.67], [-4.47, 7.16, 32.37], [6.29, 7.16, 32.18], [-0.82, 2.58, 31.49], [2.1, 2.88, 30.02], [-4.94, 7.07, 29.31], [5.67, 7.19, 29.05], [-0.29, 2.53, 28.88], [-7.51, 7.17, 29.45], [1.68, 7.14, 46.42], [2.95, 4.84, 46.1], [5.33, 7.14, 45.82], [-0.79, 7.14, 45.6], [0.44, 4.84, 44.8], [3.38, 4.84, 43.46], [4.69, 7.14, 42.75], [-1.35, 7.13, 42.47], [0.98, 4.84, 42.2], [2.26, 7.14, 41.51], [5.16, 7.13, 40.1], [-1.93, 7.12, 39.37], [0.4, 4.83, 39.12], [2.73, 7.15, 38.88], [4.02, 4.84, 38.15], [-1.46, 7.13, 36.74], [-0.17, 4.82, 36.01], [2.16, 7.13, 35.77], [4.49, 4.84, 35.53], [-2.6, 4.84, 34.8], [0.3, 4.83, 33.39], [1.54, 7.12, 32.71], [3.94, 4.87, 32.39], [-2.15, 4.81, 32.2], [-0.91, 7.14, 31.37], [1.94, 7.02, 30.09], [3.4, 5.01, 29.31], [-2.78, 4.57, 29.13], [-0.46, 7.07, 28.75], [0.56, 4.73, 27.51], [1.68, 11.74, 46.42], [2.95, 9.44, 46.1], [-3.06, 4.84, 45.82], [-0.79, 11.74, 45.6], [0.44, 9.44, 44.8], [3.38, 9.44, 43.46], [-3.69, 4.84, 42.75], [-1.35, 11.74, 42.47], [0.98, 9.44, 42.2], [2.26, 11.75, 41.51], [-3.22, 4.83, 40.1], [-1.93, 11.73, 39.37], [0.4, 9.43, 39.12], [-5.65, 4.84, 38.88], [4.02, 9.45, 38.15], [-1.46, 11.73, 36.74], [-0.17, 9.42, 36.01], [2.16, 11.74, 35.77], [4.49, 9.45, 35.53], [-2.6, 9.45, 34.8], [0.3, 9.43, 33.39], [1.61, 11.73, 32.7], [3.89, 9.38, 32.42], [-2.15, 9.44, 32.16], [-0.84, 11.69, 31.49], [2.18, 11.57, 30.07], [3.28, 9.27, 29.35], [-2.91, 9.68, 28.78], [-0.35, 11.79, 28.95], [0.84, 9.41, 28.28]], "relaxed_positions_A": [[0.08, 8.84, 7.46], [-3.85, 6.78, 7.34], [0.6, 11.35, 7.64], [3.41, 10.13, 8.21], [0.05, 12.84, 8.41], [-1.33, 7.01, 8.68], [1.45, 8.73, 9.66], [2.79, 9.88, 9.83], [-3.49, 5.57, 9.99], [2.14, 11.34, 10.61], [-1.47, 9.27, 10.84], [0.01, 6.99, 11.1], [0.0, 11.04, 12.38], [1.5, 8.78, 12.62], [-7.69, 6.72, 12.87], [-4.9, 5.65, 13.34], [2.79, 8.15, 13.65], [-1.5, 9.34, 13.88], [1.5, 10.98, 14.7], [-5.59, 5.27, 14.93], [2.1, 7.77, 15.24], [-6.28, 6.7, 15.72], [-4.29, 4.64, 15.97], [0.0, 9.28, 16.21], [0.0, 13.3, 17.49], [1.5, 11.04, 17.73], [3.49, 8.98, 17.98], [0.69, 7.91, 18.45], [2.79, 10.41, 18.76], [-4.29, 4.7, 18.99], [-6.89, 6.34, 19.81], [0.0, 7.53, 20.04], [2.1, 10.03, 20.35], [-0.69, 8.96, 20.83], [-4.29, 6.9, 21.08], [0.0, 11.55, 21.32], [2.8, 8.66, 22.58], [-6.98, 6.43, 22.86], [-4.91, 4.39, 22.9], [0.67, 9.98, 23.44], [-5.58, 5.79, 23.76], [1.26, 6.94, 24.16], [-1.46, 8.65, 24.93], [-0.11, 9.81, 25.03], [-6.1, 5.36, 25.35], [-0.75, 11.35, 25.51], [1.02, 9.23, 26.28], [-2.93, 6.8, 26.2], [-5.51, 8.84, 7.46], [7.33, 6.78, 7.34], [3.39, 4.45, 7.64], [-2.18, 10.13, 8.21], [2.85, 5.93, 8.41], [-6.92, 7.01, 8.68], [-4.14, 8.73, 9.66], [-2.79, 9.88, 9.83], [-0.69, 12.48, 9.99], [4.93, 4.43, 10.61], [1.33, 2.36, 10.84], [-5.58, 6.99, 11.1], [2.79, 4.14, 12.38], [-4.09, 8.78, 12.62], [3.49, 6.72, 12.87], [6.28, 5.65, 13.34], [-2.79, 8.15, 13.65], [1.3, 2.44, 13.88], [4.29, 4.08, 14.7], [5.59, 5.27, 14.93], [-3.49, 7.77, 15.24], [4.9, 6.7, 15.72], [-1.5, 11.54, 15.97], [2.79, 2.38, 16.21], [2.79, 6.4, 17.49], [4.29, 4.14, 17.73], [-2.1, 8.98, 17.98], [-4.9, 7.91, 18.45], [-2.79, 10.41, 18.76], [-1.5, 11.6, 18.99], [4.29, 6.34, 19.81], [-5.59, 7.53, 20.04], [-3.49, 10.03, 20.35], [2.1, 2.06, 20.83], [6.89, 6.9, 21.08], [2.79, 4.64, 21.32], [-2.79, 8.67, 22.58], [4.29, 6.43, 22.87], [-2.16, 11.21, 22.96], [3.55, 3.33, 23.7], [5.59, 5.72, 23.85], [-4.28, 6.99, 23.99], [1.65, 1.76, 25.07], [2.9, 2.99, 25.31], [4.86, 5.4, 25.41], [2.07, 4.41, 26.06], [-4.22, 9.27, 26.38], [0.11, 13.72, 26.22], [5.67, 8.84, 7.46], [1.74, 6.78, 7.34], [-2.2, 4.45, 7.64], [0.62, 3.23, 8.21], [-2.74, 5.93, 8.41], [4.26, 7.01, 8.68], [-1.35, 1.82, 9.66], [0.0, 2.98, 9.83], [2.1, 5.57, 9.99], [-0.66, 4.43, 10.61], [4.12, 9.27, 10.84], [5.59, 6.99, 11.1], [-2.79, 4.14, 12.38], [-1.3, 1.88, 12.62], [-2.1, 6.72, 12.87], [0.69, 5.65, 13.34], [0.0, 1.25, 13.65], [4.09, 9.34, 13.88], [-1.3, 4.08, 14.7], [0.0, 5.27, 14.93], [-0.69, 0.87, 15.24], [-0.69, 6.7, 15.72], [1.3, 4.64, 15.97], [-2.79, 2.38, 16.21], [-2.79, 6.4, 17.49], [-1.3, 4.14, 17.73], [0.69, 2.08, 17.98], [6.28, 7.91, 18.45], [0.0, 3.51, 18.76], [1.3, 4.7, 18.99], [-1.3, 6.34, 19.81], [5.59, 7.53, 20.04], [-0.69, 3.13, 20.35], [4.9, 8.96, 20.83], [1.3, 6.9, 21.08], [-2.79, 4.64, 21.32], [-0.02, 1.77, 22.66], [-1.41, 6.23, 23.17], [0.7, 4.31, 23.16], [-1.92, 2.96, 24.23], [0.02, 5.68, 24.06], [6.89, 6.9, 24.06], [3.83, 9.12, 25.0], [-2.96, 2.66, 25.63], [-0.47, 5.3, 25.73], [-3.05, 4.14, 26.62], [5.88, 8.14, 26.59], [2.9, 7.03, 26.34], [1.67, 2.52, 46.37], [-5.45, 7.12, 46.05], [-3.07, 9.42, 45.77], [-0.81, 2.51, 45.55], [-7.96, 7.12, 44.75], [-5.01, 7.12, 43.41], [-3.71, 9.42, 42.7], [-1.37, 2.51, 42.42], [-7.42, 7.12, 42.15], [2.24, 2.52, 41.46], [-3.24, 9.41, 40.05], [-1.95, 2.5, 39.32], [-8.0, 7.11, 39.07], [2.71, 2.52, 38.83], [-4.38, 7.12, 38.1], [-1.48, 2.51, 36.69], [-0.19, 0.2, 35.96], [2.14, 2.51, 35.72], [-3.91, 7.13, 35.48], [5.77, 7.12, 34.75], [-8.1, 7.11, 33.34], [1.59, 2.51, 32.58], [-4.48, 7.13, 32.32], [6.29, 7.13, 32.1], [-0.84, 2.58, 31.44], [2.07, 2.83, 29.94], [-5.04, 7.06, 29.21], [5.64, 7.18, 29.03], [-0.33, 2.47, 28.8], [-7.61, 7.14, 29.62], [1.67, 7.12, 46.37], [2.94, 4.82, 46.05], [5.31, 7.12, 45.77], [-0.81, 7.12, 45.55], [0.42, 4.82, 44.75], [3.37, 4.82, 43.41], [4.67, 7.12, 42.7], [-1.37, 7.11, 42.42], [0.96, 4.82, 42.15], [2.24, 7.12, 41.46], [5.14, 7.11, 40.05], [-1.95, 7.1, 39.32], [0.38, 4.81, 39.07], [2.71, 7.13, 38.83], [4.0, 4.82, 38.1], [-1.48, 7.11, 36.69], [-0.19, 4.8, 35.96], [2.14, 7.11, 35.72], [4.48, 4.82, 35.48], [-2.62, 4.82, 34.75], [0.28, 4.81, 33.34], [1.52, 7.1, 32.64], [3.91, 4.85, 32.35], [-2.16, 4.8, 32.14], [-0.92, 7.12, 31.33], [1.93, 7.02, 30.03], [3.33, 4.98, 29.17], [-2.78, 4.57, 29.11], [-0.48, 7.06, 28.67], [0.61, 4.69, 27.51], [1.67, 11.72, 46.37], [2.94, 9.42, 46.05], [-3.07, 4.82, 45.77], [-0.81, 11.72, 45.55], [0.42, 9.42, 44.75], [3.37, 9.42, 43.41], [-3.71, 4.82, 42.7], [-1.37, 11.72, 42.42], [0.96, 9.42, 42.15], [2.24, 11.73, 41.46], [-3.24, 4.81, 40.05], [-1.95, 11.71, 39.32], [0.38, 9.41, 39.07], [-5.67, 4.82, 38.83], [4.0, 9.43, 38.1], [-1.48, 11.71, 36.69], [-0.19, 9.4, 35.96], [2.14, 11.71, 35.72], [4.48, 9.43, 35.48], [-2.62, 9.43, 34.75], [0.28, 9.41, 33.34], [1.58, 11.72, 32.61], [3.87, 9.37, 32.38], [-2.18, 9.41, 32.09], [-0.87, 11.66, 31.46], [2.16, 11.55, 29.99], [3.26, 9.26, 29.25], [-2.92, 9.64, 28.84], [-0.39, 11.76, 28.89], [0.81, 9.41, 28.25]], "largest_force_eV_per_A": 0.078}, "notes_on_the_results": {"warnings": ["The joined cell has rearranged, moving an atom of O in BaMoO₄ by 1.5 Å and an atom of Mg in SrMg₂As₂ by 1.6 Å, and another search could end elsewhere."]}, "run_times": ["structure search with the learned potential PET-MAD and D3 (234 atoms): 690 s on 16 vCPUs (AMD EPYC).", "r²SCAN+rVV10 potentials and edges of a bulk crystal in our DFT code, 2 runs (5 to 12 atoms): 5 to 6 s each on 16 vCPUs (AMD EPYC).", "HSE06 band edges of a bulk crystal in our DFT code, 2 runs (5 to 12 atoms): 9 to 12 s each on 16 vCPUs (AMD EPYC).", "r²SCAN+rVV10 relaxation of a slab in our DFT code, 3 runs (90 to 234 atoms): 75 to 1,390 s each on 16 vCPUs (Intel Xeon).", "r²SCAN+rVV10 single point of a slab in our DFT code, 3 runs (90 to 234 atoms): 87 to 797 s each on 16 vCPUs (Intel Xeon)."]}